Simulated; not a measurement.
{"property": "how strain changes a point defect's energies", "host": "zinc-blende ZnS", "formula": "ZnS", "defect": "Sn on a site of Zn", "symbol": "Sn_Zn", "method": "Plane-wave PAW DFT, in a supercell of 256 sites with one k-point away from Γ, Gaussian smearing of 0.01 eV and no symmetry, at 0 K and without vibrations, dispersion or spin–orbit coupling. Each charge starts from its own lowest site, structure and spin, which a search of many sites, rebonded shapes and random moves had found in r²SCAN and HSE06, without strain. HSE06 relaxed the atoms to 0.005 eV/Å without strain, and to 0.01 at each strain of the series. DD-r²SCAN and r²SCAN each moved the atoms again, without strain. Each method has its own lattice and elastic constants, and its cutoff's middle is 390 eV in HSE06, 450 eV in DD-r²SCAN and 450 eV in r²SCAN. DD-r²SCAN is a dielectric-dependent global hybrid on r²SCAN, whose 18.4% of exact exchange is the inverse of r²SCAN's optical permittivity. G₀W₀ gives only the slope of the host's gap, on r²SCAN's orbitals and lattice and among 6×6×6 k-points. Each relaxed cell was searched for lower electronic states, with an open shell's net spin held. A strained one starts from the unstrained structure and magnetic order, so another form may come lower under strain. Dipoles come from the stress less the perfect supercell's, averaged over the defect's own symmetry. Charged formation energies have Kumagai and Oba's correction, with r²SCAN's static permittivity and its slope in the strain. Their dipoles take the band edge's own slope, in place of the program's estimated offset.", "known_error": "Against measurements, and as a share of their mean size, HSE06 missed the volumes of 12 dopants in Si, Ge, GaAs and diamond by 20% on average, the pressure shifts of 16 levels in Si, Ge, GaAs and InP by 19%, and the traceless dipoles of 6 defects in Si and diamond by 26%, with every clear sign right. Most of those levels' shifts are largely the band's own. No other host was checked, and so no oxide or nitride.", "definitions": "Strain and stress are positive in tension. The conventional cell's a lies along x and its b in the plane of x and y, and tensors are listed as xx, yy, zz, yz, xz and xy. The elastic dipole is minus the formation energy's slope in the strain, with the atoms' chemical potentials fixed. The relaxation volume is that energy's slope in the pressure, where 1 Å³ is 6.24 meV/GPa. It's the crystal's change of volume at a fixed number of sites. An atom's listed neighbours are only its nearest, and may leave out bonds that are over about a tenth longer. A charged defect's values depend on where its electrons go, and have the Fermi level tied to the valence band's top unless they name the conduction band. Where a strain splits either edge, dipoles and slopes take its mean, while the series takes the highest valence state and the lowest conduction one. Under biaxial strain the crystal is a film on the named plane with a free face, and under uniaxial stress a bar along the named direction with free sides, both by linear elasticity.", "notes": [], "host_crystal": {"space_group": "F-43m", "a_b_c_Å": {"HSE06": [5.425, 5.425, 5.425], "DD-r²SCAN": [5.393, 5.393, 5.393], "r²SCAN": [5.39, 5.39, 5.39]}, "volume_per_atom_Å3": {"HSE06": 19.96, "DD-r²SCAN": 19.61, "r²SCAN": 19.58}, "bulk_modulus_GPa": {"HSE06": 75, "DD-r²SCAN": 80, "r²SCAN": 79}, "elastic_constants_in_HSE06_GPa": {"C11": 103, "C12": 61, "C44": 48}, "band_gap_eV": {"HSE06": 3.28, "DD-r²SCAN": 3.93, "r²SCAN": 2.71}, "gap_under_pressure_meV_per_GPa": {"HSE06": 63.2, "DD-r²SCAN": 61.6, "r²SCAN": 58.5, "G₀W₀": 63.8}, "dipole_to_add_per_unit_charge_for_the_conduction_band_in_HSE06_eV": [4.7, 4.7, 4.7, 0.0, 0.0, 0.0]}, "states": [{"charge": 2, "net_spin_μB": 0, "structure_in_HSE06": {"point_group_within_0.04_Å": "-43m", "in_words": "One Sn has 4 S at 2.41 Å, and lies on a site of Zn, which in the perfect crystal has 4 neighbours at a mean 2.35 Å.", "nearest_atoms_Å": ["Sn 0.00 0.00 0.00", "S 1.39 1.39 1.39", "S 1.39 -1.39 -1.39", "S -1.39 1.39 -1.39", "S -1.39 -1.39 1.39"]}, "Bader_charges_and_volumes_in_HSE06": "Sn +1.63 e and 18.1 Å³; the perfect host's S -0.98 e and 26.7 Å³; the perfect host's Zn +0.98 e and 13.2 Å³", "elastic_dipole_eV": {"HSE06": [8.9, 8.9, 8.9, 0.0, 0.0, 0.0], "DD-r²SCAN": [9.4, 9.4, 9.4, 0.0, 0.0, 0.0], "r²SCAN": [9.7, 9.7, 9.7, 0.0, 0.0, 0.0]}, "relaxation_volume_Å3": {"HSE06": 18.9, "DD-r²SCAN": 18.7, "r²SCAN": 19.7}, "relaxation_volume_with_the_Fermi_level_at_the_conduction_band_Å3": {"HSE06": 39.2, "DD-r²SCAN": 38.4, "r²SCAN": 38.5}, "slopes_of_the_formation_energy": {"meV_per_%_of_biaxial_strain": {"(0 0 1)": {"HSE06": -73, "DD-r²SCAN": -75, "r²SCAN": -78}}, "meV_per_%_of_strain_under_uniaxial_stress": {"[1 1 0]": {"HSE06": -37, "DD-r²SCAN": -38, "r²SCAN": -40}}}}, {"charge": 1, "net_spin_μB": 1, "structure_in_HSE06": {"point_group_within_0.04_Å": "-43m", "in_words": "One Sn has 4 S at 2.56 Å, and lies on a site of Zn, which in the perfect crystal has 4 neighbours at a mean 2.35 Å. The largest moments, in μB, are 0.23 on Sn, 0.16 on S, 0.16 on S and 0.16 on S.", "nearest_atoms_Å": ["Sn 0.00 0.00 0.00", "S 1.48 1.48 1.48", "S 1.48 -1.48 -1.48", "S -1.48 1.48 -1.48", "S -1.48 -1.48 1.48"]}, "Bader_charges_and_volumes_in_HSE06": "Sn +1.32 e and 21.9 Å³", "elastic_dipole_eV": {"HSE06": [8.8, 8.8, 8.8, 0.0, 0.0, 0.0], "DD-r²SCAN": [9.4, 9.4, 9.4, 0.0, 0.0, 0.0], "r²SCAN": [9.6, 9.6, 9.6, 0.0, 0.0, 0.0]}, "relaxation_volume_Å3": {"HSE06": 18.9, "DD-r²SCAN": 18.8, "r²SCAN": 19.6}, "relaxation_volume_with_the_Fermi_level_at_the_conduction_band_Å3": {"HSE06": 29.0, "DD-r²SCAN": 28.7, "r²SCAN": 28.9}, "slopes_of_the_formation_energy": {"meV_per_%_of_biaxial_strain": {"(0 0 1)": {"HSE06": -73, "DD-r²SCAN": -75, "r²SCAN": -77}}, "meV_per_%_of_strain_under_uniaxial_stress": {"[1 1 0]": {"HSE06": -37, "DD-r²SCAN": -38, "r²SCAN": -40}}}}, {"charge": 0, "net_spin_μB": 0, "structure_in_HSE06": {"point_group_within_0.04_Å": "-43m", "in_words": "One Sn has 4 S at 2.71 Å, and lies on a site of Zn, which in the perfect crystal has 4 neighbours at a mean 2.35 Å. The host's other largest moves are S by 0.36 Å, S by 0.36 Å, S by 0.36 Å and S by 0.36 Å.", "nearest_atoms_Å": ["Sn 0.00 0.00 0.00", "S 1.56 1.56 1.57", "S 1.56 -1.57 -1.56", "S -1.57 1.56 -1.56", "S -1.56 -1.56 1.56"]}, "Bader_charges_and_volumes_in_HSE06": "Sn +1.10 e and 25.2 Å³", "elastic_dipole_eV": {"HSE06": [10.4, 10.4, 10.4, 0.0, 0.0, 0.0], "DD-r²SCAN": [11.0, 11.0, 11.0, 0.0, 0.0, 0.0], "r²SCAN": [10.9, 10.9, 10.9, 0.0, 0.0, 0.0]}, "relaxation_volume_Å3": {"HSE06": 22.2, "DD-r²SCAN": 22.0, "r²SCAN": 22.2}, "slopes_of_the_formation_energy": {"meV_per_%_of_biaxial_strain": {"(0 0 1)": {"HSE06": -86, "DD-r²SCAN": -88, "r²SCAN": -88}}, "meV_per_%_of_strain_under_uniaxial_stress": {"[1 1 0]": {"HSE06": -44, "DD-r²SCAN": -45, "r²SCAN": -45}}}}], "levels": [{"transition": "(+2/+1)", "above_the_valence_band_eV": {"HSE06": 1.62, "DD-r²SCAN": 1.85, "r²SCAN": 1.05}, "growth_of_its_distance_from_the_valence_band_meV_per_GPa": {"HSE06": 0, "DD-r²SCAN": 1, "r²SCAN": -1}, "growth_of_its_distance_from_the_conduction_band_meV_per_GPa": {"HSE06": 64, "DD-r²SCAN": 61, "r²SCAN": 59}}, {"transition": "(+1/0)", "above_the_valence_band_eV": {"HSE06": 1.8, "DD-r²SCAN": 2.1, "r²SCAN": 1.36}, "growth_of_its_distance_from_the_valence_band_meV_per_GPa": {"HSE06": 21, "DD-r²SCAN": 20, "r²SCAN": 17}, "growth_of_its_distance_from_the_conduction_band_meV_per_GPa": {"HSE06": 42, "DD-r²SCAN": 41, "r²SCAN": 42}}], "agreement_of_the_methods": "Each of the defect's volumes and slopes has 3 methods. Of the 14 that aren't close to zero, they agree on every sign, and their range is a median 5% of the largest size. They agree on the order of the charges' volumes.", "series_in_HSE06": {"hydrostatic_pressure": {"volume_change_%": [-1.5, 0.0, 1.5], "pressure_GPa": [1.16, 0.0, -1.09], "band_gap_eV": [3.355, 3.284, 3.213], "charge_+2": {"change_in_formation_energy_meV": [136, 0, -132], "the_same_at_the_conduction_band_meV": [278, 0, -274], "mean_distance_from_Sn_to_its_4_nearest_S_Å": [2.406, 2.413, 2.419]}, "charge_+1": {"change_in_formation_energy_meV": [134, 0, -130], "the_same_at_the_conduction_band_meV": [206, 0, -201], "mean_distance_from_Sn_to_its_4_nearest_S_Å": [2.554, 2.563, 2.573]}, "charge_0": {"change_in_formation_energy_meV": [158, 0, -154], "mean_distance_from_Sn_to_its_4_nearest_S_Å": [2.699, 2.71, 2.718]}, "(+2/+1)_above_the_valence_band_eV": [1.618, 1.619, 1.622], "(+1/0)_above_the_valence_band_eV": [1.826, 1.802, 1.778]}, "biaxial_strain_on_(0 0 1)": {"strain_%": [-2.0, -1.0, 0.0, 1.0, 2.0], "stress_GPa": [-1.97, -0.95, 0.0, 0.9, 1.75], "volume_change_per_unit_strain": 0.82, "band_gap_eV": [3.3, 3.295, 3.284, 3.194, 3.108], "rise_of_the_valence_top_beyond_its_mean_slope_meV": [58, 27, 0, 50, 95], "what_spin–orbit_coupling_would_add_to_that_rise_meV": [-1, -1, 0, -14, -19], "charge_+2": {"change_in_formation_energy_meV": [258, 127, 0, 26, 40], "the_same_at_the_conduction_band_meV": [290, 149, 0, -154, -312], "mean_distance_from_Sn_to_its_4_nearest_S_Å": [2.406, 2.409, 2.413, 2.416, 2.419]}, "charge_+1": {"change_in_formation_energy_meV": [198, 99, 0, -24, -55], "the_same_at_the_conduction_band_meV": [214, 110, 0, -114, -231], "mean_distance_from_Sn_to_its_4_nearest_S_Å": [2.554, 2.558, 2.563, 2.568, 2.574]}, "charge_0": {"change_in_formation_energy_meV": [162, 83, 0, -88, -180], "mean_distance_from_Sn_to_its_4_nearest_S_Å": [2.698, 2.706, 2.71, 2.716, 2.722]}, "(+2/+1)_above_the_valence_band_eV": [1.559, 1.591, 1.619, 1.57, 1.525], "(+1/0)_above_the_valence_band_eV": [1.765, 1.786, 1.802, 1.738, 1.676]}, "uniaxial_stress_along_[1 1 0]": {"strain_%": [-1.0, 0.0, 1.0], "stress_GPa": [-0.96, 0.0, 0.93], "volume_change_per_unit_strain": 0.42, "band_gap_eV": [3.26, 3.284, 3.237], "rise_of_the_valence_top_beyond_its_mean_slope_meV": [42, 0, 25], "what_spin–orbit_coupling_would_add_to_that_rise_meV": [-13, 0, -5], "charge_+2": {"change_in_formation_energy_meV": [121, 0, 13], "the_same_at_the_conduction_band_meV": [73, 0, -81], "mean_distance_from_Sn_to_its_4_nearest_S_Å": [2.411, 2.413, 2.414]}, "charge_+1": {"change_in_formation_energy_meV": [76, 0, -15], "the_same_at_the_conduction_band_meV": [52, 0, -62], "mean_distance_from_Sn_to_its_4_nearest_S_Å": [2.561, 2.563, 2.566]}, "charge_0": {"change_in_formation_energy_meV": [32, 0, -56], "mean_distance_from_Sn_to_its_4_nearest_S_Å": [2.705, 2.71, 2.71]}, "(+2/+1)_above_the_valence_band_eV": [1.574, 1.619, 1.591], "(+1/0)_above_the_valence_band_eV": [1.759, 1.802, 1.761]}}, "run_times": ["HSE06 relaxation and search for lower states of the perfect supercell, in the DFT code (256 atoms): 50 s on one H200.", "HSE06 relaxation and search for lower states, in the DFT code, 3 runs (256 atoms): 56 to 80 s each on one H100.", "HSE06 relaxations and searches for lower states under strain of the perfect supercell, in the DFT code, 3 runs (256 atoms): 87 to 178 s each on one H200.", "HSE06 relaxations and searches for lower states under strain, in the DFT code, 3 runs (256 atoms): 379 to 418 s each on one H100.", "DD-r²SCAN relaxation and search for lower states of the perfect supercell, in the DFT code (256 atoms): 86 s on one H200.", "DD-r²SCAN relaxation and search for lower states, in the DFT code, 3 runs (256 atoms): 89 to 109 s each on one H100.", "r²SCAN relaxation and search for lower states of the perfect supercell, in the DFT code (256 atoms): 191 s on 32 vCPUs (AMD EPYC).", "r²SCAN relaxation and search for lower states, in the DFT code, 3 runs (256 atoms): 270 to 350 s each on 32 vCPUs (AMD EPYC, Intel Xeon)."]}